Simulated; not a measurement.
{"formula": "Ti3Cu4Sn4", "space_group": "Immm", "property": "orbital make-up of the electronic states", "method": {"name": "r²SCAN, with Löwdin's projections of the states", "program": "our DFT code", "known_error": "In our tests on 61 crystals, our DFT code and VASP agreed within 0.05 eV on a centre and 1 point on a share nine times in ten, but another choice of orbitals often changes a share by 10 to 60% of itself, and typically moves a centre by 0.1 eV, or by 0.3 for an early metal's d and 0.7 for a metal's p."}, "notes": ["Our DFT code projects the states on free atoms' orbitals, made orthogonal by Löwdin's method, and our own script averages over energy, so counts and shares are approximate.", "A shell's centre is the mean energy of the middle 80% of its filled states, over all its element's atoms, and its marks are the means around their 10% and 90% points. Its count includes its share of the bonds, so a formally empty shell has one too.", "Energies are from the Fermi level, and states are counted down to −12 eV, or −17 for Ti 3d, Sn 5s and Sn 5p. A shell may have gaps between its marks, so its centre is a mean and needn't be a level. Weight in a distant band can pull a mark far out, and the centre too.", "Densities of states are of both spins, and are converged to about 5%, except beside narrow peaks and in dips. Those at the Fermi level are averaged over about 0.1 eV, so beside a steep edge they take in its tail.", "The rest of the states lies in shells that aren't named, such as most elements' outer s, or in no orbital, as between the atoms. Most metals' empty p shells aren't projected on, so their neighbours' counts and shares take in part of that weight.", "These states are calculated without spin–orbit coupling, which would split Sn 5p.", "The remaining notes are on the crystal's structure and ground state.", "r²SCAN can give a metal moments that are too large, or that the real one lacks, and can choose the wrong order."], "values": {"filled_shells": {"Ti 3d": {"electrons_per_atom": 2.9, "centre_eV": -1.56, "lower_mark_eV": -4.7, "upper_mark_eV": -0.3}, "Cu 3d": {"electrons_per_atom": 9.7, "centre_eV": -3.81, "lower_mark_eV": -4.7, "upper_mark_eV": -2.8}, "Sn 5s": {"electrons_per_atom": 1.4, "centre_eV": -8.42, "lower_mark_eV": -10.2, "upper_mark_eV": -3.8}, "Sn 5p": {"electrons_per_atom": 3.3, "centre_eV": -3.5, "lower_mark_eV": -6.4, "upper_mark_eV": -1.2}}, "states_at_the_fermi_level_per_eV_per_atom": 0.37, "mean_states_per_eV_per_atom_in_ranges_from_the_fermi_level": {"−1.5 to 0 eV": 0.49, "−0.3 to 0 eV": 0.4, "0 to 0.3 eV": 0.57, "0 to 1.5 eV": 0.85}, "shares_at_the_fermi_level_percent": {"Ti 3d": 76, "Sn 5p": 11, "Cu 3d": 5, "Sn 5s": 1, "the rest": 7}, "states_at_the_fermi_level_per_eV_per_atom_of_its_element": {"Ti 3d": 1.03, "Cu 3d": 0.054, "Sn 5s": 0.01, "Sn 5p": 0.12}}, "structure": {"cell": {"a": 4.14, "b": 6.922, "c": 13.483}, "sites": [["Ti", "2a", 0, 0, 0], ["Ti", "4j", 0.5, 0, 0.3802], ["Cu", "8l", 0, 0.3024, 0.3204], ["Sn", "4h", 0, 0.2097, 0.5], ["Sn", "4i", 0, 0, 0.2137]], "relaxed_in": "r²SCAN", "starting_structure": "a guess, made by putting other elements into a structure that a learned potential had relaxed, and scaling its cell"}, "ground_state": {"method": "r²SCAN", "program": "our DFT code", "energy_above_hull_meV_per_atom": 135, "magnetic_order": "ferromagnetic"}, "notes_on_the_results": {"notes": ["Within 1.5 eV of the Fermi level the density of states, per eV and atom and averaged over about 0.1 eV, is highest (1.08) at +1.35 eV. Within 1.5 eV of the Fermi level it is lowest (0.35) at −0.05 eV."]}, "run_times": {"this_property": ["Our DFT code, r²SCAN single point with density of states (11 atoms, 9×9×9 k-mesh, 17×17×17 k-mesh for the density of states, spin-polarised): 3.6 min on 16 vCPUs (Intel Xeon)."]}}